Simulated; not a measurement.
{"formula": "Nb7Ir6", "space_group": "R-3m", "property": "Bader charges", "method": {"name": "r²SCAN, with Bader's analysis of the density", "program": "our DFT code", "known_error": "In our tests on over 100 crystals, our DFT code's and VASP's mean charges of an element differed by 0.01 e in the median, and by about 0.3 e at most, in perchlorates, where our DFT code's match a calculation with all the electrons."}, "notes": ["Sites are numbered by element in the order of the structure's list, and are given only where an element's atoms differ by 0.05 e or more.", "A Bader charge is not an oxidation state: in a salt it's usually smaller, and in an alloy it also counts how the atoms share the space.", "Our own script averages the atoms' charges, and gives any maximum of the density on a bond between two like atoms of a non-metal or metalloid to those atoms.", "Electrons between the atoms, as in an electride, count as an atom's unless the density has a maximum there.", "The values leave out spin–orbit coupling."], "values": {"mean_charges_e": {"Nb": 1.03, "Ir": -1.2}, "charges_of_unlike_sites_e": {"Nb1": 1.1, "Nb2": 1.12, "Nb3": 1.05, "Nb4": 0.88}, "mean_basin_volumes_Å3": {"Nb": 14.6, "Ir": 18.7}}, "structure": {"cell": {"a": 5.275, "c": 26.655}, "sites": [["Nb", "3a", 0, 0, 0], ["Nb", "6c", 0, 0, 0.166], ["Nb", "6c", 0, 0, 0.3481], ["Nb", "6c", 0, 0, 0.4512], ["Ir", "18h", 0.1638, 0.8362, 0.7457]], "relaxed_in": "r²SCAN", "starting_structure": "a guess, made by putting other elements into another crystal's structure, and relaxing or resizing it with learned potentials"}, "ground_state": {"method": "r²SCAN", "program": "our DFT code", "energy_above_hull_meV_per_atom": 31, "magnetic_order": "none"}, "run_times": {"this_property": ["Our DFT code, r²SCAN single point with Bader charges (13 atoms, 500 k-points): 65 s on 4 vCPUs (Intel Xeon)."]}}